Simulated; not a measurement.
{"material": "amorphous Ge₂₃Se₇₇", "family": "chalcogenide glasses", "design": {"Ge": 23, "As": 0, "Sb": 0, "Si": 0, "Ga": 0, "chalcogens": {"Se": 100}}, "nominal_atomic_percent": {"Ge": 23, "Se": 77.0}, "method": "One small cell of this glass, which a learned potential quenched from the melt. r²SCAN-D3 in the DFT code relaxed the atoms without spin, in a cell whose volume the potential had set, and HSE06 was run on the result. A gap lies between a cell's highest filled and lowest empty levels at Γ. The gap without tail states leaves about four orbitals per hundred atoms out of each band. The formation energy is from the elements' crystals, with no correction. The quench is many orders of magnitude faster than any real melt's, and the glass has no hydrogen or pores, so a deposited film may be denser or lighter. This composition may crystallise or unmix when it is really melted. In tests r²SCAN-D3 lowered the potential's resting cells by 20 to 75 meV/atom, so the potential's structures are approximate.", "check_against_measurements": "None of these values has been checked against measurements.", "atoms_in_the_cell": {"Ge": 18, "Se": 61}, "shows_crystalline_order": false, "formation_energy_ev_per_atom": -0.11, "r2scan_gap_ev": 1.113, "r2scan_gap_without_tail_states_ev": 1.76, "hse06_gap_ev": 1.712, "hse06_gap_without_tail_states_ev": 2.344, "relaxation": {"converged": true, "steps": 21, "energy_change_ev": -2.724, "largest_force_left_ev_per_angstrom": 0.048}, "structure_from_the_learned_potential": {"cubic_cell_side_angstrom": 13.753, "positions_angstrom": {"Ge": [[11.335, 9.148, 7.491], [7.007, 9.303, 0.262], [3.736, 0.033, 0.626], [8.075, 9.63, 6.552], [0.004, 2.51, 9.272], [4.589, 12.404, 8.148], [10.666, 3.697, 10.175], [8.065, 4.673, 8.016], [12.622, 5.759, 2.897], [3.008, 9.164, 9.612], [0.418, 8.54, 8.291], [1.437, 8.064, 2.461], [6.73, 6.336, 5.68], [3.897, 2.153, 3.093], [10.034, 4.495, 4.024], [2.159, 0.712, 7.011], [10.228, 12.851, 0.761], [9.17, 2.393, 1.236]], "Se": [[13.5, 2.484, 11.661], [4.24, 11.564, 5.961], [5.108, 3.181, 4.876], [1.086, 0.165, 12.132], [4.451, 10.053, 2.551], [1.405, 0.556, 0.648], [7.286, 10.472, 11.945], [12.248, 4.577, 11.684], [1.736, 4.035, 8.627], [12.436, 7.032, 7.778], [8.079, 8.611, 8.701], [7.603, 10.71, 2.078], [4.896, 1.763, 13.254], [10.044, 9.669, 9.44], [7.753, 11.999, 6.685], [12.105, 10.526, 12.4], [13.2, 7.911, 3.714], [4.245, 5.762, 10.634], [12.307, 4.098, 4.579], [1.551, 1.978, 3.57], [1.321, 9.356, 0.453], [7.298, 5.688, 0.773], [3.066, 11.55, 9.753], [8.203, 0.297, 0.717], [4.72, 8.08, 10.86], [10.162, 9.347, 5.446], [11.061, 12.641, 12.273], [0.869, 8.763, 10.599], [2.61, 8.24, 7.457], [11.542, 2.325, 0.95], [11.814, 0.283, 2.093], [6.849, 12.12, 8.848], [7.933, 2.309, 7.916], [9.114, 5.737, 6.017], [6.066, 12.459, 12.194], [3.007, 8.918, 4.02], [2.271, 5.895, 1.917], [1.951, 5.345, 10.619], [5.903, 5.59, 7.766], [4.215, 3.42, 1.056], [8.599, 2.706, 3.519], [9.681, 1.673, 11.027], [5.643, 5.246, 3.853], [11.776, 3.199, 8.136], [9.949, 10.684, 1.729], [4.077, 11.761, 13.221], [12.992, 10.429, 0.827], [7.521, 2.087, 10.211], [13.231, 10.561, 7.474], [6.329, 8.64, 5.293], [8.256, 3.895, 13.345], [0.485, 0.281, 8.653], [4.665, 13.69, 2.787], [9.141, 5.491, 9.947], [4.272, 1.006, 8.028], [2.11, 12.521, 5.606], [4.851, 8.46, 0.864], [0.245, 5.022, 1.086], [8.465, 7.479, 13.555], [10.368, 5.975, 2.214], [1.569, 2.715, 5.855]]}}, "structure_relaxed_by_dft": {"cubic_cell_side_angstrom": 13.753, "positions_angstrom": {"Ge": [[11.374, 8.999, 7.362], [7.153, 9.428, 0.367], [3.73, 0.126, 0.129], [8.109, 9.419, 6.118], [13.573, 2.659, 9.43], [4.797, 12.36, 8.032], [10.42, 3.839, 10.603], [7.925, 4.555, 8.018], [12.884, 5.875, 3.294], [3.271, 8.65, 9.247], [0.482, 8.322, 8.165], [1.49, 8.38, 2.576], [6.761, 6.099, 5.401], [3.886, 2.091, 2.999], [10.313, 4.496, 4.22], [2.258, 0.933, 7.244], [10.135, 13.061, 1.178], [9.288, 2.677, 1.29]], "Se": [[13.498, 2.171, 11.733], [4.537, 12.335, 5.672], [5.584, 2.711, 4.557], [1.022, 0.05, 11.511], [3.969, 10.273, 1.444], [1.385, 13.628, 0.068], [7.373, 10.248, 11.879], [11.846, 4.655, 12.166], [1.384, 4.422, 8.938], [12.381, 6.894, 7.841], [7.974, 8.533, 8.306], [7.201, 11.12, 2.076], [4.825, 2.079, 13.133], [9.847, 9.761, 9.02], [7.736, 11.805, 6.141], [11.132, 10.088, 13.055], [13.692, 7.864, 4.296], [4.445, 5.276, 10.667], [12.521, 4.177, 4.958], [1.71, 2.459, 3.938], [0.664, 9.534, 0.686], [7.569, 6.05, 1.329], [3.298, 11.04, 9.333], [8.171, 0.623, 0.925], [4.878, 7.643, 10.664], [10.291, 9.047, 5.258], [11.159, 12.429, 12.84], [1.208, 8.401, 10.401], [2.576, 7.817, 7.116], [11.604, 2.397, 0.769], [11.769, 0.593, 2.332], [7.148, 12.153, 8.389], [7.855, 2.19, 7.899], [9.1, 5.659, 6.085], [6.59, 12.446, 11.903], [3.219, 9.629, 3.589], [2.412, 6.278, 1.929], [2.271, 4.71, 11.154], [5.826, 5.579, 7.498], [3.843, 3.444, 1.011], [8.946, 2.728, 3.657], [9.213, 1.872, 11.353], [5.77, 4.882, 3.626], [11.428, 3.144, 8.553], [9.506, 11.193, 2.532], [4.293, 12.131, 12.393], [12.121, 9.563, 1.335], [7.217, 2.098, 10.157], [13.28, 10.38, 7.422], [6.555, 8.323, 4.655], [7.921, 4.176, 13.734], [0.192, 0.576, 8.326], [4.363, 13.607, 2.41], [8.789, 5.494, 9.977], [4.118, 0.797, 8.714], [2.228, 12.806, 5.795], [5.081, 8.317, 0.692], [0.344, 5.379, 1.314], [8.829, 7.782, 0.198], [10.633, 6.131, 2.578], [2.22, 3.084, 6.129]]}}, "run_times": ["a learned potential's quench at 0.5 K/ps in LAMMPS, 4 melts to a run, 4 runs (400 atoms): 5,763 to 5,833 s each on 4 vCPUs (AMD EPYC).", "a learned potential's quench of 6 small cells in LAMMPS (79 atoms): 194 s on 4 vCPUs (AMD EPYC).", "r²SCAN-D3 relaxation, 6 runs (79 to 81 atoms): 131 to 389 s each on 16 vCPUs (AMD EPYC, Intel Xeon).", "r²SCAN-D3 single point, 6 runs (79 to 81 atoms): 7 to 13 s each on 16 vCPUs (AMD EPYC, Intel Xeon).", "HSE06 single point, 6 runs (79 to 81 atoms): 31 to 54 s each on 16 vCPUs (AMD EPYC, Intel Xeon)."]}